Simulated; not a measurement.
{"material": "F-43m ScNiSb(110) on F-43m ZnTe(110)", "family": "junctions of semiconductors and insulators", "design": {"substrate": "ZnTe", "film": "ScNiSb", "fit": 1}, "method": "One abrupt interface between two stoichiometric slabs in vacuum, at 0 K, with the film strained to the substrate. Indices are on the axes of each space group's standard setting. Each crystal was relaxed beforehand in r²SCAN+rVV10 in VASP. The learned potential PET-MAD ranked its faces and endings, and with D3 chose the arrangement, and but for magnetic metals and some other magnets set the film's thinning and inner displacements and each slab's far face, which DFT holds as they are. r²SCAN+rVV10 in our DFT code (PAW, 480 eV, dipole correction) relaxed up to 6 Å on each side of the interface, and the same atoms of each slab alone, for up to three pairs of endings. The values are those of the pair with the highest work of separation less the cost of its two cuts, which is the potential's less what the bare slabs gain in DFT. Band edges are those of the unstrained bulk crystals in HSE06, plus any spin–orbit shift from r²SCAN in VASP, lined up by the atoms' potentials in each slab's middle, and followed to the interface along any field there.", "check_against_measurements": {"summary": "The valence offsets were compared with published measurements on 103 pairs, whatever face was measured, and the conduction offsets on 40, many of them derived from measured gaps. They were 0.91 and 0.93 eV off (root mean square). Half of the valence offsets were within 0.38 eV, but 19 missed by over 1 eV, and the worst by 3.9 eV. Sorted afterwards, those with a face that is said to be made neutral by a partly filled plane, or with a warning of a field, did no better than predicting no change, and those with a gap of over 6 eV were about 1.2 eV off. The work and the dipole are unchecked. About a fifth of the library was added after this comparison: most of its magnets, ordered alloys and semimetals, every crystal of over 24 atoms, and those with Pr, Nd or a noble gas.", "properties": {"valence offset": {"bar": "missed, with a mean error in a change of 0.92 eV, against a bar of 0.35 and 1.76 for predicting no change", "least_change_taken_as_resolved": "0.95 eV"}, "conduction offset": {"bar": "missed, with a mean error in a change of 0.70 eV, against a bar of 0.35 and 1.42 for predicting no change", "least_change_taken_as_resolved": "0.95 eV"}}}, "known_limit": "Our DFT code often warns that a k-mesh, which is shifted off Γ, lacks the crystal's symmetry. For 107 bulk crystals with that warning, the HSE06 gaps were within 0.1 eV of VASP's. Its effect on the slabs is untested.", "warnings": ["Nothing tests how far the two crystals would react in time, or whether this interface could be grown. Other faces, endings or oxygen contents can give very different values."], "substrate": {"formula": "ZnTe", "space_group": "F-43m", "lattice_lengths_A": [6.085, 6.085, 6.085], "face": "(110)", "cells_in_the_ending": 1, "outer_planes_before_relaxing": "ZnTe, ZnTe at 2.2 Å", "on_the_relaxed_bare_face": "each element's outermost atom lies at a depth of 0.0 Å for Te and 0.7 Å for Zn", "hse06_gap_eV": 2.03, "r2scan_rvv10_gap_without_spin_orbit_coupling_eV": 1.83, "spin_orbit_coupling_included": true, "bare_ionisation_energy_eV": 5.37, "bare_electron_affinity_eV": 3.34}, "film": {"formula": "ScNiSb", "space_group": "F-43m", "lattice_lengths_A": [6.066, 6.066, 6.066], "face": "(110)", "cells_in_the_ending": 1, "outer_planes_before_relaxing": "ScNiSb, ScNiSb at 2.1 Å", "on_the_relaxed_bare_face": "each element's outermost atom lies at a depth of 0.0 Å for Sb, 0.2 Å for Sc and 0.3 Å for Ni", "note": "The lattice lengths are the unstrained crystal's, and the bare levels the strained film's.", "hse06_gap_eV": 0.36, "r2scan_rvv10_gap_without_spin_orbit_coupling_eV": 0.35, "spin_orbit_coupling_included": true, "bare_ionisation_energy_eV": 4.03, "bare_electron_affinity_eV": 3.67}, "fit": "1 cell of ScNiSb(110) on 1 of ZnTe(110), with [1-10] along [1-10], in 26.2 Å² and 51 atoms; the film is strained by +0.3% and +0.3% in the plane and −0.2% along its normal", "values": {"valence_offset_eV": 1.34, "conduction_offset_eV": -0.33, "work_of_separation_J_per_m2": 1.71, "shortest_distance_across_A": 2.6, "interface_dipole_eV": -0.0, "alignment": "straddling (type I), with the lower conduction edge in ScNiSb and the higher valence edge in ScNiSb"}, "standard_errors": {}, "definitions": {"valence_offset_eV": "The film's valence edge less the substrate's.", "conduction_offset_eV": "The film's conduction edge less the substrate's.", "work_of_separation_J_per_m2": "The energy to part the interface into two relaxed slabs, with the film still strained.", "shortest_distance_across_A": "The shortest distance between an atom of the substrate and one of the film.", "interface_dipole_eV": "How far joining raises the film's levels against the substrate's, from where a common vacuum level puts them."}, "search": ["the learned potential PET-MAD, with D3's dispersion, relaxed 32 placings, and has a work of separation of 1.80 J/m² for this one", "ZnTe ends, before relaxing and in one cell of its face, in ZnTe, ZnTe at 2.2 Å", "ScNiSb ends, before relaxing and in one cell of its face, in ScNiSb, ScNiSb at 2.1 Å"], "other_endings": [], "bonding": "shortest distance across 2.60 Å (Ni–Te, the film's atom first); contacts within 1.17 times their covalent radii and 0.7 Å of both atoms' shortest: Ni–Te 3.8 per nm² at 2.60 Å, Sb–Zn 3.8 per nm² at 2.62 Å, Sc–Zn 3.8 per nm² at 2.83 Å, Sc–Te 7.6 per nm² at 3.06 Å", "structure": {"cell_A": [[4.303, 0.0, 0.0], [0.0, 6.085, 0.0], [0.0, 0.0, 56.0]], "symbols": "Zn Te Zn Te Zn Te Zn Te Zn Te Zn Te Zn Te Zn Te Zn Te Sc Ni Sb Sc Ni Sb Sc Ni Sb Sc Ni Sb Sc Ni Sb Sc Ni Sb Sc Ni Sb Sc Ni Sb Sc Ni Sb Sc Ni Sb Sc Ni Sb", "substrate_atoms": 18, "positions_from_the_learned_potential_A": [[4.3, 5.62, 8.21], [2.15, 4.4, 7.48], [2.15, 3.06, 9.74], [4.3, 1.53, 9.84], [0.0, 6.07, 11.99], [2.15, 4.55, 11.95], [2.15, 3.04, 14.11], [0.0, 1.52, 14.11], [0.0, 0.0, 16.27], [2.15, 4.56, 16.27], [2.15, 3.04, 18.42], [0.0, 1.52, 18.42], [0.01, 6.07, 20.52], [2.16, 4.57, 20.59], [2.16, 3.04, 22.71], [0.02, 1.53, 22.68], [0.02, 0.18, 24.85], [2.17, 4.49, 24.94], [0.03, 4.51, 48.32], [2.19, 2.93, 48.22], [0.03, 1.49, 48.52], [2.19, 1.5, 46.27], [0.03, 6.06, 46.23], [2.18, 4.56, 46.24], [0.03, 4.55, 44.11], [2.19, 3.03, 44.11], [0.03, 1.51, 44.12], [2.18, 1.51, 41.99], [0.03, 6.07, 41.99], [2.18, 4.55, 41.99], [0.03, 4.55, 39.85], [2.18, 3.03, 39.85], [0.03, 1.51, 39.85], [2.18, 1.51, 37.71], [0.03, 6.07, 37.71], [2.18, 4.55, 37.71], [0.03, 4.55, 35.57], [2.18, 3.03, 35.57], [0.03, 1.51, 35.57], [2.18, 1.51, 33.43], [0.03, 6.07, 33.43], [2.18, 4.55, 33.43], [0.03, 4.55, 31.31], [2.18, 3.03, 31.32], [0.03, 1.52, 31.31], [2.18, 1.51, 29.17], [0.03, 6.07, 29.19], [2.18, 4.56, 29.2], [0.03, 4.55, 27.1], [2.18, 3.05, 27.1], [0.03, 1.56, 27.07]], "relaxed_positions_A": [[4.3, 5.62, 8.21], [2.15, 4.4, 7.48], [2.15, 3.06, 9.74], [4.3, 1.53, 9.84], [0.0, 6.07, 11.99], [2.15, 4.55, 11.95], [2.15, 3.04, 14.11], [0.0, 1.52, 14.11], [0.0, 0.0, 16.27], [2.15, 4.56, 16.27], [2.15, 3.04, 18.42], [0.0, 1.52, 18.42], [0.01, 6.06, 20.54], [2.16, 4.55, 20.58], [2.16, 3.04, 22.74], [0.01, 1.53, 22.67], [0.02, 0.18, 24.86], [2.17, 4.47, 24.95], [0.03, 4.52, 48.37], [2.18, 2.94, 48.28], [0.03, 1.49, 48.58], [2.18, 1.51, 46.33], [0.03, 6.07, 46.28], [2.18, 4.57, 46.3], [0.03, 4.56, 44.17], [2.18, 3.04, 44.17], [0.02, 1.52, 44.17], [2.18, 1.52, 42.05], [0.03, 6.08, 42.05], [2.18, 4.56, 42.05], [0.02, 4.56, 39.91], [2.18, 3.04, 39.91], [0.02, 1.52, 39.91], [2.18, 1.52, 37.77], [0.03, 6.08, 37.77], [2.18, 4.56, 37.77], [0.02, 4.56, 35.63], [2.18, 3.04, 35.63], [0.02, 1.52, 35.63], [2.18, 1.52, 33.49], [0.03, 6.08, 33.49], [2.18, 4.56, 33.49], [0.02, 4.56, 31.35], [2.18, 3.04, 31.35], [0.02, 1.52, 31.35], [2.18, 1.52, 29.2], [0.02, 6.07, 29.21], [2.18, 4.57, 29.23], [0.02, 4.55, 27.12], [2.17, 3.07, 27.14], [0.02, 1.56, 27.09]], "largest_force_eV_per_A": 0.014}, "run_times": ["structure search with the learned potential PET-MAD and D3 (51 atoms): 106 s on 16 vCPUs (AMD EPYC).", "r²SCAN+rVV10 potentials and edges of a bulk crystal in our DFT code, 2 runs (2 to 3 atoms): 4 to 5 s each on 16 vCPUs (AMD EPYC).", "HSE06 band edges of a bulk crystal in our DFT code, 2 runs (2 to 3 atoms): 17 to 26 s each on 16 vCPUs (AMD EPYC, Intel Xeon).", "r²SCAN+rVV10 relaxation of a slab in our DFT code, 3 runs (18 to 51 atoms): 25 to 154 s each on 16 vCPUs (AMD EPYC, Intel Xeon).", "r²SCAN+rVV10 single point of a slab in our DFT code, 3 runs (18 to 51 atoms): 11 to 93 s each on 16 vCPUs (AMD EPYC)."]}